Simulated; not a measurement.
{"material": "Cmce Ba₅Sb₄(100) on I-4 ZnIn₂Te₄(100)", "family": "junctions of semiconductors and insulators", "design": {"substrate": "ZnIn2Te4", "film": "Ba5Sb4", "fit": 1}, "method": "One abrupt interface between two stoichiometric slabs in vacuum, at 0 K, with the film strained to the substrate. Indices are on the axes of each space group's standard setting. Each crystal was relaxed beforehand in r²SCAN+rVV10 in VASP. The learned potential PET-MAD ranked its faces and endings, and with D3 chose the arrangement, and but for magnetic metals and some other magnets set the film's thinning and inner displacements and each slab's far face, which DFT holds as they are. r²SCAN+rVV10 in our DFT code (PAW, 480 eV, dipole correction) relaxed up to 6 Å on each side of the interface, and the same atoms of each slab alone, for up to three pairs of endings. The values are those of the pair with the highest work of separation less the cost of its two cuts, which is the potential's less what the bare slabs gain in DFT. Band edges are those of the unstrained bulk crystals in HSE06, plus any spin–orbit shift from r²SCAN in VASP, lined up by the atoms' potentials in each slab's middle, and followed to the interface along any field there.", "check_against_measurements": {"summary": "The valence offsets were compared with published measurements on 103 pairs, whatever face was measured, and the conduction offsets on 40, many of them derived from measured gaps. They were 0.91 and 0.93 eV off (root mean square). Half of the valence offsets were within 0.38 eV, but 19 missed by over 1 eV, and the worst by 3.9 eV. Sorted afterwards, those with a face that is said to be made neutral by a partly filled plane, or with a warning of a field, did no better than predicting no change, and those with a gap of over 6 eV were about 1.2 eV off. The work and the dipole are unchecked. About a fifth of the library was added after this comparison: most of its magnets, ordered alloys and semimetals, every crystal of over 24 atoms, and those with Pr, Nd or a noble gas.", "properties": {"valence offset": {"bar": "missed, with a mean error in a change of 0.92 eV, against a bar of 0.35 and 1.76 for predicting no change", "least_change_taken_as_resolved": "0.95 eV"}, "conduction offset": {"bar": "missed, with a mean error in a change of 0.70 eV, against a bar of 0.35 and 1.42 for predicting no change", "least_change_taken_as_resolved": "0.95 eV"}}}, "known_limit": "Our DFT code often warns that a k-mesh, which is shifted off Γ, lacks the crystal's symmetry. For 107 bulk crystals with that warning, the HSE06 gaps were within 0.1 eV of VASP's. Its effect on the slabs is untested.", "warnings": ["Nothing tests how far the two crystals would react in time, or whether this interface could be grown. Other faces, endings or oxygen contents can give very different values."], "caution": "Some of these results are doubtful; see the notes after them.", "substrate": {"formula": "ZnIn2Te4", "space_group": "I-4", "lattice_lengths_A": [6.153, 6.153, 12.383], "face": "(100)", "cells_in_the_ending": 1, "outer_planes_before_relaxing": "Te₂, ZnIn₂ at 1.8 Å (the cut goes through a plane of Te₃, and leaves it partly filled, with Te₂)", "on_the_relaxed_bare_face": "each element's outermost atom lies at a depth of 0.0 Å for Te, 1.5 Å for In and 2.2 Å for Zn", "hse06_gap_eV": 1.45, "r2scan_rvv10_gap_without_spin_orbit_coupling_eV": 1.36, "spin_orbit_coupling_included": true, "bare_ionisation_energy_eV": 5.77, "bare_electron_affinity_eV": 4.32}, "film": {"formula": "Ba5Sb4", "space_group": "Cmce", "lattice_lengths_A": [17.812, 9.064, 9.107], "face": "(100)", "cells_in_the_ending": 1, "outer_planes_before_relaxing": "Sb₂, Ba₄ at 0.9 Å", "on_the_relaxed_bare_face": "each element's outermost atom lies at a depth of 0.0 Å for Sb and 0.9 Å for Ba", "note": "The lattice lengths are the unstrained crystal's, and the bare levels the strained film's.", "hse06_gap_eV": 0.71, "r2scan_rvv10_gap_without_spin_orbit_coupling_eV": 0.46, "spin_orbit_coupling_included": true, "bare_ionisation_energy_eV": 4.52, "bare_electron_affinity_eV": 3.8}, "fit": "2 cells of Ba₅Sb₄(100) on 2 of ZnIn₂Te₄(100), with [01-1] along [010], in 152.4 Å² and 220 atoms; the film is strained by −3.5% and −4.3% in the plane and +2.6% along its normal", "values": {"valence_offset_eV": 0.67, "conduction_offset_eV": -0.07, "work_of_separation_J_per_m2": 0.84, "shortest_distance_across_A": 2.63, "interface_dipole_eV": -0.58, "alignment": "between types I and II, as the two conduction edges are nearly level"}, "standard_errors": {}, "definitions": {"valence_offset_eV": "The film's valence edge less the substrate's.", "conduction_offset_eV": "The film's conduction edge less the substrate's.", "work_of_separation_J_per_m2": "The energy to part the interface into two relaxed slabs, with the film still strained.", "shortest_distance_across_A": "The shortest distance between an atom of the substrate and one of the film.", "interface_dipole_eV": "How far joining raises the film's levels against the substrate's, from where a common vacuum level puts them."}, "search": ["the learned potential PET-MAD, with D3's dispersion, relaxed 32 placings, and has a work of separation of 0.64 J/m² for this one", "ZnIn₂Te₄ ends, before relaxing and in one cell of its face, in Te₂, ZnIn₂ at 1.8 Å (the cut goes through a plane of Te₃, and leaves it partly filled, with Te₂)", "Ba₅Sb₄ ends, before relaxing and in one cell of its face, in Sb₂, Ba₄ at 0.9 Å"], "other_endings": [], "bonding": "shortest distance across 2.63 Å (Sb–Zn, the film's atom first); contacts within 1.17 times their covalent radii and 0.7 Å of both atoms' shortest: Sb–Zn 0.7 per nm² at 2.63 Å, Sb–In 1.3 per nm² at 2.78 Å, Sb–Te 0.7 per nm² at 2.83 Å, Ba–Te 7.9 per nm² at 3.23–3.60 Å", "structure": {"cell_A": [[12.306, 0.0, 0.0], [0.0, 12.383, 0.0], [0.0, 0.0, 64.8]], "symbols": "Te Te Zn In In Te Te Te Te Zn In In Te Te Te Te Zn In In Te Te Te Te Zn In In Te Te Te Te Zn In In Te Te Te Te Zn In In Te Te Te Te Zn In In Te Te Te Te Zn In In Te Te Te Te Zn In In Te Te Te Te Zn In In Te Te Te Te Zn In In Te Te Te Te Zn In In Te Te Te Te Zn In In Te Te Te Te Zn In In Te Te Te Te Zn In In Te Te Te Te Zn In In Te Te Sb Sb Ba Ba Ba Ba Ba Ba Sb Sb Sb Sb Ba Ba Ba Ba Sb Sb Sb Sb Ba Ba Ba Ba Ba Ba Sb Sb Sb Sb Ba Ba Ba Ba Sb Sb Sb Sb Ba Ba Ba Ba Ba Ba Sb Sb Sb Sb Ba Ba Ba Ba Sb Sb Sb Sb Ba Ba Ba Ba Ba Ba Sb Sb Sb Sb Ba Ba Ba Ba Sb Sb Sb Sb Ba Ba Ba Ba Ba Ba Sb Sb Sb Sb Ba Ba Ba Ba Sb Sb Sb Sb Ba Ba Ba Ba Ba Ba Sb Sb Sb Sb Ba Ba Ba Ba Sb Sb", "substrate_atoms": 112, "positions_from_the_learned_potential_A": [[4.68, 10.9, 6.57], [1.63, 7.57, 6.64], [2.68, 6.66, 8.73], [3.5, 11.87, 8.79], [6.19, 9.18, 8.14], [1.45, 4.57, 9.72], [4.84, 1.67, 9.85], [4.49, 7.92, 10.08], [1.48, 10.67, 10.18], [6.15, 0.03, 11.51], [6.14, 6.19, 11.51], [3.06, 3.11, 11.51], [4.52, 10.75, 12.82], [1.77, 7.83, 12.95], [1.31, 1.64, 13.13], [4.71, 4.55, 13.27], [3.08, 6.19, 14.58], [3.08, 12.38, 14.58], [6.15, 9.29, 14.58], [1.45, 4.55, 15.89], [4.84, 1.64, 16.03], [4.39, 7.83, 16.21], [1.63, 10.75, 16.35], [6.15, 12.38, 17.66], [6.15, 6.19, 17.66], [3.08, 3.1, 17.66], [4.52, 10.75, 18.97], [1.77, 7.83, 19.11], [1.31, 1.64, 19.29], [4.71, 4.55, 19.42], [3.08, 6.19, 20.73], [3.08, 12.38, 20.73], [6.15, 9.29, 20.73], [1.45, 4.55, 22.05], [4.84, 1.64, 22.18], [4.39, 7.83, 22.36], [1.63, 10.75, 22.5], [6.15, 12.38, 23.81], [6.15, 6.19, 23.81], [3.08, 3.1, 23.81], [4.52, 10.75, 25.12], [1.77, 7.83, 25.26], [1.31, 1.64, 25.44], [4.71, 4.55, 25.58], [3.16, 6.28, 26.89], [2.89, 12.2, 26.85], [6.15, 9.28, 26.89], [1.24, 4.86, 28.06], [4.68, 1.73, 27.89], [4.52, 7.83, 28.65], [1.58, 10.53, 28.73], [0.14, 12.32, 30.04], [0.11, 6.4, 30.19], [3.02, 3.37, 29.48], [2.57, 1.08, 31.03], [4.12, 4.99, 31.41], [10.83, 10.9, 6.57], [7.78, 7.57, 6.64], [8.83, 6.66, 8.73], [9.65, 11.87, 8.79], [0.04, 9.18, 8.14], [7.6, 4.57, 9.72], [11.0, 1.67, 9.85], [10.64, 7.92, 10.08], [7.64, 10.67, 10.18], [0.0, 0.03, 11.51], [12.29, 6.19, 11.51], [9.21, 3.11, 11.51], [10.68, 10.75, 12.82], [7.92, 7.83, 12.95], [7.46, 1.64, 13.13], [10.86, 4.55, 13.27], [9.23, 6.19, 14.58], [9.23, 12.38, 14.58], [12.31, 9.29, 14.58], [7.6, 4.55, 15.89], [11.0, 1.64, 16.03], [10.54, 7.83, 16.21], [7.78, 10.75, 16.35], [12.31, 12.38, 17.66], [12.31, 6.19, 17.66], [9.23, 3.1, 17.66], [10.68, 10.75, 18.97], [7.92, 7.83, 19.11], [7.46, 1.64, 19.29], [10.86, 4.55, 19.42], [9.23, 6.19, 20.73], [9.23, 12.38, 20.73], [12.31, 9.29, 20.73], [7.6, 4.55, 22.05], [11.0, 1.64, 22.18], [10.54, 7.83, 22.36], [7.78, 10.75, 22.5], [12.31, 12.38, 23.81], [12.31, 6.19, 23.81], [9.23, 3.1, 23.81], [10.68, 10.75, 25.12], [7.92, 7.83, 25.26], [7.46, 1.64, 25.44], [10.86, 4.55, 25.58], [9.27, 6.23, 26.87], [9.2, 12.31, 26.84], [12.22, 9.18, 26.89], [7.59, 4.6, 28.16], [11.18, 1.36, 28.22], [10.47, 7.83, 28.65], [7.76, 10.78, 28.77], [6.34, 0.45, 29.32], [6.39, 6.26, 30.15], [9.47, 3.06, 29.53], [7.25, 2.15, 31.06], [11.13, 4.09, 31.43], [6.92, 0.67, 58.22], [6.92, 6.86, 58.23], [6.03, 3.76, 57.28], [3.84, 12.15, 57.28], [7.82, 9.96, 57.28], [10.0, 1.58, 57.27], [6.92, 0.67, 54.61], [6.92, 6.86, 54.61], [3.85, 2.34, 54.69], [10.0, 11.38, 54.69], [5.27, 9.96, 54.69], [8.57, 3.77, 54.69], [7.92, 9.94, 52.0], [9.97, 1.68, 52.01], [5.92, 3.78, 52.0], [3.87, 12.04, 52.01], [6.92, 0.67, 51.0], [0.77, 0.67, 51.02], [10.0, 3.77, 49.21], [3.85, 3.77, 49.2], [2.84, 0.69, 48.21], [6.94, 2.75, 48.2], [11.0, 0.66, 48.21], [6.9, 10.97, 48.2], [10.0, 3.76, 45.54], [3.85, 3.77, 45.54], [6.93, 5.44, 45.54], [6.91, 8.28, 45.54], [8.34, 0.68, 45.54], [5.5, 0.67, 45.54], [11.0, 0.66, 42.86], [6.9, 10.97, 42.87], [2.85, 0.69, 42.86], [6.94, 2.75, 42.87], [3.84, 9.96, 41.86], [3.85, 3.77, 41.88], [6.92, 0.67, 40.07], [6.92, 6.87, 40.06], [5.92, 3.78, 39.07], [3.87, 12.04, 39.07], [7.93, 9.95, 39.07], [9.98, 1.69, 39.07], [6.91, 0.7, 36.62], [6.9, 6.87, 36.51], [3.76, 2.35, 36.32], [9.98, 11.42, 36.39], [5.35, 9.98, 36.21], [8.58, 3.79, 36.39], [8.14, 9.89, 33.74], [9.8, 1.79, 33.67], [6.02, 3.73, 33.86], [3.62, 12.18, 33.96], [6.73, 0.34, 33.17], [0.35, 0.4, 32.69], [0.77, 6.86, 58.22], [0.77, 0.67, 58.23], [12.18, 9.96, 57.28], [9.99, 5.96, 57.28], [1.66, 3.77, 57.28], [3.85, 7.77, 57.27], [0.77, 6.86, 54.61], [0.77, 0.67, 54.61], [10.0, 8.54, 54.69], [3.85, 5.19, 54.69], [11.42, 3.77, 54.69], [2.42, 9.96, 54.69], [1.77, 3.75, 52.0], [3.82, 7.88, 52.01], [12.08, 9.97, 52.0], [10.02, 5.85, 52.01], [0.77, 6.86, 51.0], [6.92, 6.86, 51.02], [3.84, 9.96, 49.21], [10.0, 9.96, 49.2], [9.0, 6.88, 48.21], [0.79, 8.95, 48.2], [4.85, 6.85, 48.21], [0.75, 4.78, 48.2], [3.84, 9.96, 45.54], [10.0, 9.96, 45.54], [0.78, 11.64, 45.54], [0.76, 2.09, 45.54], [2.19, 6.87, 45.54], [11.65, 6.86, 45.54], [4.85, 6.85, 42.86], [0.75, 4.78, 42.87], [9.0, 6.88, 42.86], [0.79, 8.95, 42.87], [10.0, 3.77, 41.86], [10.0, 9.96, 41.88], [0.77, 6.86, 40.07], [0.77, 0.67, 40.06], [12.07, 9.98, 39.07], [10.02, 5.85, 39.07], [1.77, 3.75, 39.07], [3.82, 7.88, 39.07], [0.82, 6.8, 36.49], [0.72, 0.67, 36.57], [10.0, 8.53, 36.47], [3.85, 5.22, 36.28], [11.46, 3.71, 36.33], [2.46, 9.92, 36.37], [1.66, 3.72, 33.45], [4.02, 7.8, 33.55], [12.18, 9.89, 34.09], [10.12, 5.98, 33.98], [0.84, 7.1, 32.79], [7.22, 6.91, 32.72]], "relaxed_positions_A": [[4.68, 10.9, 6.57], [1.63, 7.57, 6.64], [2.68, 6.66, 8.73], [3.5, 11.87, 8.79], [6.19, 9.18, 8.14], [1.45, 4.57, 9.72], [4.84, 1.67, 9.85], [4.49, 7.92, 10.08], [1.48, 10.67, 10.18], [6.15, 0.03, 11.51], [6.14, 6.19, 11.51], [3.06, 3.11, 11.51], [4.52, 10.75, 12.82], [1.77, 7.83, 12.95], [1.31, 1.64, 13.13], [4.71, 4.55, 13.27], [3.08, 6.19, 14.58], [3.08, 12.38, 14.58], [6.15, 9.29, 14.58], [1.45, 4.55, 15.89], [4.84, 1.64, 16.03], [4.39, 7.83, 16.21], [1.63, 10.75, 16.35], [6.15, 12.38, 17.66], [6.15, 6.19, 17.66], [3.08, 3.1, 17.66], [4.52, 10.75, 18.97], [1.77, 7.83, 19.11], [1.31, 1.64, 19.29], [4.71, 4.55, 19.42], [3.08, 6.19, 20.73], [3.08, 12.38, 20.73], [6.15, 9.29, 20.73], [1.45, 4.55, 22.05], [4.84, 1.64, 22.18], [4.39, 7.83, 22.36], [1.63, 10.75, 22.5], [6.15, 12.38, 23.81], [6.15, 6.19, 23.81], [3.08, 3.1, 23.81], [4.52, 10.75, 25.12], [1.77, 7.83, 25.26], [1.31, 1.64, 25.44], [4.71, 4.55, 25.58], [3.06, 6.2, 26.98], [2.98, 12.29, 26.94], [6.0, 9.12, 26.8], [1.37, 4.72, 28.44], [4.7, 1.87, 27.95], [4.63, 7.64, 28.67], [1.6, 10.7, 28.85], [0.09, 12.47, 30.4], [-0.2, 5.99, 30.52], [3.31, 3.32, 29.9], [2.38, 1.26, 31.5], [4.86, 4.84, 31.66], [10.83, 10.9, 6.57], [7.78, 7.57, 6.64], [8.83, 6.66, 8.73], [9.65, 11.87, 8.79], [0.04, 9.18, 8.14], [7.6, 4.57, 9.72], [11.0, 1.67, 9.85], [10.64, 7.92, 10.08], [7.64, 10.67, 10.18], [0.0, 0.03, 11.51], [12.29, 6.19, 11.51], [9.21, 3.11, 11.51], [10.68, 10.75, 12.82], [7.92, 7.83, 12.95], [7.46, 1.64, 13.13], [10.86, 4.55, 13.27], [9.23, 6.19, 14.58], [9.23, 12.38, 14.58], [12.31, 9.29, 14.58], [7.6, 4.55, 15.89], [11.0, 1.64, 16.03], [10.54, 7.83, 16.21], [7.78, 10.75, 16.35], [12.31, 12.38, 17.66], [12.31, 6.19, 17.66], [9.23, 3.1, 17.66], [10.68, 10.75, 18.97], [7.92, 7.83, 19.11], [7.46, 1.64, 19.29], [10.86, 4.55, 19.42], [9.23, 6.19, 20.73], [9.23, 12.38, 20.73], [12.31, 9.29, 20.73], [7.6, 4.55, 22.05], [11.0, 1.64, 22.18], [10.54, 7.83, 22.36], [7.78, 10.75, 22.5], [12.31, 12.38, 23.81], [12.31, 6.19, 23.81], [9.23, 3.1, 23.81], [10.68, 10.75, 25.12], [7.92, 7.83, 25.26], [7.46, 1.64, 25.44], [10.86, 4.55, 25.58], [9.31, 6.27, 26.92], [9.45, 12.53, 26.77], [12.31, 9.28, 26.98], [7.57, 4.78, 28.13], [11.24, 1.51, 28.38], [10.58, 7.81, 28.74], [7.6, 10.95, 28.19], [6.74, 0.86, 29.13], [7.02, 6.29, 30.37], [8.77, 2.51, 29.43], [6.76, 0.81, 31.72], [10.37, 3.81, 31.4], [5.88, -0.17, 58.47], [5.88, 6.02, 58.48], [4.98, 2.92, 57.54], [2.8, 11.31, 57.53], [6.77, 9.11, 57.53], [8.96, 0.73, 57.53], [5.88, -0.18, 54.87], [5.88, 6.02, 54.87], [2.81, 1.5, 54.94], [8.96, 10.54, 54.94], [4.23, 9.11, 54.94], [7.53, 2.92, 54.95], [6.88, 9.1, 52.25], [8.93, 0.84, 52.26], [4.88, 2.94, 52.25], [2.82, 11.2, 52.26], [5.88, -0.18, 51.25], [-0.27, -0.17, 51.27], [8.96, 2.92, 49.46], [2.81, 2.92, 49.45], [1.8, -0.16, 48.46], [5.9, 1.91, 48.46], [9.96, -0.19, 48.46], [5.86, 10.13, 48.46], [8.96, 2.92, 45.79], [2.8, 2.92, 45.79], [5.89, 4.6, 45.79], [5.87, 7.44, 45.79], [7.3, -0.17, 45.79], [4.46, -0.18, 45.79], [9.96, -0.19, 43.12], [5.86, 10.13, 43.12], [1.81, -0.16, 43.12], [5.9, 1.91, 43.12], [2.8, 9.11, 42.12], [2.8, 2.92, 42.13], [5.88, -0.17, 40.33], [5.88, 6.02, 40.31], [4.88, 2.94, 39.33], [2.82, 11.2, 39.32], [6.88, 9.1, 39.33], [8.94, 0.84, 39.32], [5.87, -0.42, 36.83], [5.81, 6.25, 36.27], [2.76, 1.33, 36.65], [9.03, 10.45, 36.82], [3.95, 9.05, 36.44], [7.43, 3.03, 36.55], [8.77, 10.41, 31.16], [8.79, 0.68, 34.31], [4.78, 2.37, 33.95], [2.41, 11.21, 34.08], [5.79, -1.18, 33.49], [-0.79, -0.48, 32.81], [-0.27, 6.02, 58.47], [-0.27, -0.18, 58.48], [11.14, 9.11, 57.54], [8.95, 5.11, 57.53], [0.62, 2.92, 57.53], [2.8, 6.93, 57.53], [-0.27, 6.01, 54.87], [-0.27, -0.17, 54.87], [8.96, 7.69, 54.94], [2.8, 4.34, 54.94], [10.38, 2.92, 54.94], [1.38, 9.12, 54.95], [0.73, 2.91, 52.25], [2.78, 7.03, 52.26], [11.03, 9.13, 52.25], [8.98, 5.0, 52.26], [-0.28, 6.02, 51.25], [5.88, 6.02, 51.27], [2.8, 9.11, 49.46], [8.96, 9.12, 49.45], [7.96, 6.04, 48.46], [-0.25, 8.1, 48.46], [3.81, 6.0, 48.46], [-0.29, 3.94, 48.46], [2.8, 9.11, 45.79], [8.96, 9.12, 45.79], [-0.26, 10.79, 45.79], [-0.29, 1.25, 45.79], [1.14, 6.02, 45.79], [10.61, 6.01, 45.79], [3.8, 6.0, 43.12], [-0.3, 3.93, 43.12], [7.96, 6.03, 43.12], [-0.25, 8.1, 43.12], [8.95, 2.92, 42.12], [8.96, 9.11, 42.13], [-0.27, 6.02, 40.33], [-0.27, -0.17, 40.31], [11.03, 9.13, 39.33], [8.98, 5.0, 39.32], [0.73, 2.91, 39.33], [2.78, 7.03, 39.32], [0.07, 6.08, 36.65], [-0.4, -0.06, 36.78], [9.03, 7.58, 36.84], [2.94, 4.17, 36.5], [10.34, 3.05, 36.6], [1.17, 9.31, 36.81], [0.55, 3.02, 33.73], [3.95, 8.1, 32.06], [10.84, 8.93, 34.17], [9.08, 5.2, 34.08], [0.75, 6.56, 33.07], [7.39, 7.74, 32.71]], "largest_force_eV_per_A": 0.044}, "notes_on_the_results": {"warnings": ["ZnIn₂Te₄'s bare levels, and so the dipole, are those of its partly filled plane, and may be far from a real surface's. So may the line-up, where the crystals hardly bond.", "The joined cell has rearranged, moving an atom of Zn in ZnIn₂Te₄ by 1.3 Å and an atom of Ba in Ba₅Sb₄ by 3.6 Å, and another search could end elsewhere.", "The crystals have begun to react or mix, and the values include that. These atoms have lost at least half of their shortest bonds to their own crystal, and are bonded to the other: 1 Te of ZnIn₂Te₄ (from In to Sb).", "Relaxation hadn't settled in the joined cell (0.04 eV/Å)."]}, "run_times": ["structure search with the learned potential PET-MAD and D3 (220 atoms): 522 s on 16 vCPUs (AMD EPYC).", "r²SCAN+rVV10 potentials and edges of a bulk crystal in our DFT code, 2 runs (7 to 18 atoms): 10 to 13 s each on 16 vCPUs (AMD EPYC).", "HSE06 band edges of a bulk crystal in our DFT code, 2 runs (7 to 18 atoms): 14 to 25 s each on 16 vCPUs (AMD EPYC).", "r²SCAN+rVV10 relaxation of a slab in our DFT code, 3 runs (220 atoms): 3,636 to 3,805 s each on 60 vCPUs (Intel Xeon).", "r²SCAN+rVV10 single point of a slab in our DFT code (220 atoms): 384 s on 60 vCPUs (Intel Xeon).", "r²SCAN+rVV10 relaxation of a slab in our DFT code, 2 runs (108 to 112 atoms): 159 to 289 s each on 16 vCPUs (AMD EPYC, Intel Xeon).", "r²SCAN+rVV10 single point of a slab in our DFT code, 2 runs (108 to 112 atoms): 102 to 129 s each on 16 vCPUs (AMD EPYC, Intel Xeon).", "r²SCAN+rVV10 relaxation of a slab in our DFT code, with no result as it stopped with an error, 6 runs: 479 to 586 s each on 16 vCPUs (AMD EPYC).", "r²SCAN+rVV10 single point of a slab in our DFT code, with no result as it stopped with an error, 2 runs: 618 to 752 s each on 16 vCPUs (AMD EPYC, Intel Xeon)."]}